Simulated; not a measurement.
{"property": "how strain changes a point defect's energies", "host": "zinc-blende GaP", "formula": "GaP", "defect": "Te on a site of P paired with a vacancy of P", "symbol": "Te_P–v_P", "method": "Plane-wave PAW DFT, in a supercell of 256 sites with one k-point away from Γ, Gaussian smearing of 0.01 eV and no symmetry, at 0 K and without vibrations, dispersion or spin–orbit coupling. Each charge starts from its own lowest site, structure and spin, which a search of many sites, rebonded shapes and random moves had found in r²SCAN and HSE06, without strain and with an older build. Other low shapes or spins were tried again here, and any that came lower was taken. HSE06 relaxed the atoms to 0.005 eV/Å without strain, and to 0.01 at each strain of the series. DD-r²SCAN and r²SCAN each moved the atoms again, without strain. Each method has its own lattice and elastic constants, and its cutoff's middle is 390 eV in HSE06, 450 eV in DD-r²SCAN and 450 eV in r²SCAN. DD-r²SCAN is a dielectric-dependent global hybrid on r²SCAN, whose 10.7% of exact exchange is the inverse of r²SCAN's optical permittivity. G₀W₀ gives only the slope of the host's gap, on r²SCAN's orbitals and lattice and among 6×6×6 k-points. Each relaxed cell was searched for lower electronic states. A strained one starts from the unstrained structure and magnetic order, so another form may come lower under strain. Dipoles come from the stress less the perfect supercell's, averaged over the defect's own symmetry. Charged formation energies have Kumagai and Oba's correction, with r²SCAN's static permittivity and its slope in the strain. Their dipoles take the band edge's own slope, in place of the program's estimated offset.", "known_error": "Against measurements, and as a share of their mean size, HSE06 missed the volumes of 12 dopants in Si, Ge, GaAs and diamond by 20% on average, the pressure shifts of 16 levels in Si, Ge, GaAs and InP by 19%, and the traceless dipoles of 6 defects in Si and diamond by 26%, with every clear sign right. Most of those levels' shifts are largely the band's own. No other host was checked, and so no oxide or nitride.", "definitions": "Strain and stress are positive in tension. The conventional cell's a lies along x and its b in the plane of x and y, and tensors are listed as xx, yy, zz, yz, xz and xy. The elastic dipole is minus the formation energy's slope in the strain, with the atoms' chemical potentials fixed. The relaxation volume is that energy's slope in the pressure, where 1 Å³ is 6.24 meV/GPa. It's the crystal's change of volume at a fixed number of sites. An atom's listed neighbours are only its nearest, and may leave out bonds that are over about a tenth longer. So these volumes and the series leave out the new site that a vacancy's atom may take elsewhere, which its formation volume and enthalpy would include. A charged defect's values depend on where its electrons go, and have the Fermi level tied to the valence band's top unless they name the conduction band. Where a strain splits either edge, dipoles and slopes take its mean, while the series takes the highest valence state and the lowest conduction one. Under biaxial strain the crystal is a film on the named plane with a free face, and under uniaxial stress a bar along the named direction with free sides, both by linear elasticity. Slopes are for the printed orientation under each equivalent plane or direction. The series takes at each sign the one that lowers the energy most, as if the defect could turn. Each charge is oriented and turned by itself, so the difference of two charges' printed slopes needn't be a level's.", "notes": [], "host_crystal": {"space_group": "F-43m", "a_b_c_Å": {"HSE06": [5.465, 5.465, 5.465], "DD-r²SCAN": [5.444, 5.444, 5.444], "r²SCAN": [5.452, 5.452, 5.452]}, "volume_per_atom_Å3": {"HSE06": 20.4, "DD-r²SCAN": 20.17, "r²SCAN": 20.26}, "bulk_modulus_GPa": {"HSE06": 88, "DD-r²SCAN": 91, "r²SCAN": 88}, "elastic_constants_in_HSE06_GPa": {"C11": 142, "C12": 61, "C44": 72}, "band_gap_eV": {"HSE06": 2.27, "DD-r²SCAN": 2.35, "r²SCAN": 1.85}, "gap_under_pressure_meV_per_GPa": {"HSE06": -20.1, "DD-r²SCAN": -17.8, "r²SCAN": -19.1, "G₀W₀": -13.3}, "dipole_to_add_per_unit_charge_for_the_conduction_band_in_HSE06_eV": [-1.8, -1.8, -1.8, 0.0, 0.0, 0.0]}, "states": [{"charge": 2, "net_spin_μB": 0, "structure_in_HSE06": {"point_group_within_0.04_Å": "m", "in_words": "One Te has 4 Ga at 2.64 to 2.84 Å, and lies 0.27 Å from a site of P, which in the perfect crystal has 4 neighbours at a mean 2.37 Å. A site of P, which in the perfect crystal has 4 neighbours at a mean 2.37 Å, is empty, with 1 Ga at 1.84 Å, 1 Ga at 2.21 Å and 2 Ga at 2.79 Å from its middle. The host's other largest moves are Ga by 0.81 Å, Ga by 0.43 Å and Ga by 0.43 Å.", "nearest_atoms_Å": ["Te -1.28 0.04 -1.28", "Ga 0.48 1.41 0.48", "Ga 2.47 1.38 2.47", "Ga -2.96 -1.51 0.03", "Ga 0.03 -1.51 -2.96", "Ga -2.91 1.46 -2.91", "Ga -0.34 -1.64 2.90", "Ga 2.90 -1.64 -0.34"]}, "Bader_charges_and_volumes_in_HSE06": "Te -0.60 e and 36.1 Å³; the perfect host's Ga +0.97 e and 14.6 Å³; the perfect host's P -0.97 e and 26.2 Å³", "elastic_dipole_eV": {"HSE06": [5.4, 9.4, 5.4, 1.0, -4.9, 1.0], "DD-r²SCAN": [5.3, 9.4, 5.3, 1.1, -5.1, 1.1], "r²SCAN": [5.3, 9.2, 5.3, 1.0, -4.9, 1.0]}, "relaxation_volume_Å3": {"HSE06": 12.2, "DD-r²SCAN": 11.7, "r²SCAN": 12.0}, "relaxation_volume_with_the_Fermi_level_at_the_conduction_band_Å3": {"HSE06": 5.8, "DD-r²SCAN": 6.0, "r²SCAN": 5.9}, "slopes_of_the_formation_energy": {"meV_per_%_of_biaxial_strain": {"(0 0 1), (1 0 0)": {"HSE06": -101, "DD-r²SCAN": -102, "r²SCAN": -100}, "(0 1 0)": {"HSE06": -27, "DD-r²SCAN": -25, "r²SCAN": -28}}, "meV_per_%_of_strain_under_uniaxial_stress": {"[1 1 0], [0 1 1]": {"HSE06": -60, "DD-r²SCAN": -61, "r²SCAN": -60}, "[1 -1 0], [0 1 -1]": {"HSE06": -39, "DD-r²SCAN": -39, "r²SCAN": -38}, "[1 0 -1]": {"HSE06": -64, "DD-r²SCAN": -64, "r²SCAN": -63}, "[1 0 1]": {"HSE06": 37, "DD-r²SCAN": 40, "r²SCAN": 36}}}}, {"charge": 0, "net_spin_μB": 0, "structure_in_HSE06": {"point_group_within_0.04_Å": "m", "in_words": "One Te has 3 Ga at 2.64 to 2.69 Å and 1 Ga at 2.99 Å, and lies 0.32 Å from a site of P, which in the perfect crystal has 4 neighbours at a mean 2.37 Å. A site of P, which in the perfect crystal has 4 neighbours at a mean 2.37 Å, is empty, with 3 Ga at 1.93 to 2.03 Å and 1 Ga at 2.25 Å from its middle. The host's other largest moves are Ga by 0.97 Å, Ga by 0.52 Å, Ga by 0.52 Å and Ga by 0.34 Å.", "nearest_atoms_Å": ["Te 1.26 -0.05 -1.26", "Ga -0.55 -1.60 0.55", "Ga -2.26 1.50 0.25", "Ga -0.25 1.50 2.26", "Ga -2.42 -1.49 2.42", "Ga 2.92 1.55 0.02", "Ga -0.02 1.55 -2.92", "Ga 2.89 -1.43 -2.89"]}, "Bader_charges_and_volumes_in_HSE06": "Te -0.61 e and 36.0 Å³", "elastic_dipole_eV": {"HSE06": [-7.5, 7.0, -7.5, -1.9, -1.4, 1.9], "DD-r²SCAN": [-7.6, 7.5, -7.6, -1.9, -1.3, 1.9], "r²SCAN": [-7.1, 7.3, -7.1, -1.9, -1.2, 1.9]}, "relaxation_volume_Å3": {"HSE06": -4.8, "DD-r²SCAN": -4.5, "r²SCAN": -4.3}, "slopes_of_the_formation_energy": {"meV_per_%_of_biaxial_strain": {"(0 0 1), (1 0 0)": {"HSE06": -60, "DD-r²SCAN": -64, "r²SCAN": -62}, "(0 1 0)": {"HSE06": 209, "DD-r²SCAN": 215, "r²SCAN": 205}}, "meV_per_%_of_strain_under_uniaxial_stress": {"[1 1 0], [0 1 -1]": {"HSE06": -48, "DD-r²SCAN": -51, "r²SCAN": -50}, "[1 -1 0], [0 1 1]": {"HSE06": -10, "DD-r²SCAN": -12, "r²SCAN": -12}, "[1 0 -1]": {"HSE06": 88, "DD-r²SCAN": 92, "r²SCAN": 88}, "[1 0 1]": {"HSE06": 116, "DD-r²SCAN": 119, "r²SCAN": 113}}}}], "levels": [{"transition": "(+2/0)", "above_the_valence_band_eV": {"HSE06": 0.83, "DD-r²SCAN": 0.81, "r²SCAN": 0.53}, "growth_of_its_distance_from_the_valence_band_meV_per_GPa": {"HSE06": -53, "DD-r²SCAN": -50, "r²SCAN": -51}, "growth_of_its_distance_from_the_conduction_band_meV_per_GPa": {"HSE06": 33, "DD-r²SCAN": 33, "r²SCAN": 32}}], "agreement_of_the_methods": "Each of the defect's volumes and slopes has 3 methods. Of the 17 that aren't close to zero, they agree on every sign, and their range is a median 5% of the largest size. They agree on the order of the charges' volumes.", "series_in_HSE06": {"hydrostatic_pressure": {"volume_change_%": [-1.5, 0.0, 1.5], "pressure_GPa": [1.36, 0.0, -1.27], "band_gap_eV": [2.246, 2.271, 2.295], "charge_+2": {"change_in_formation_energy_meV": [93, 0, -105], "the_same_at_the_conduction_band_meV": [43, 0, -57], "mean_distance_from_Te_to_its_4_nearest_Ga_Å": [2.689, 2.705, 2.722], "mean_distance_from_an_empty_site_of_P_to_its_neighbours_Å": [2.37, 2.409, 2.446]}, "charge_0": {"change_in_formation_energy_meV": [-47, 0, 32], "mean_distance_from_Te_to_its_3_nearest_Ga_Å": [2.646, 2.656, 2.666], "mean_distance_from_an_empty_site_of_P_to_its_neighbours_Å": [2.036, 2.06, 2.085]}, "(+2/0)_above_the_valence_band_eV": [0.758, 0.828, 0.897]}, "biaxial_strain_on_(0 0 1)_unless_another_is_named": {"strain_%": [-2.0, -1.0, 0.0, 1.0, 2.0], "stress_GPa": [-3.21, -1.55, 0.0, 1.46, 2.82], "volume_change_per_unit_strain": 1.14, "band_gap_eV": [2.046, 2.16, 2.271, 2.114, 1.959], "rise_of_the_valence_top_beyond_its_mean_slope_meV": [81, 38, 0, 71, 139], "what_spin–orbit_coupling_would_add_to_that_rise_meV": [0, 0, 0, -18, -24], "charge_+2": {"plane": ["(0 1 0)", "(0 1 0)", null, "(0 0 1)", "(0 0 1)"], "change_in_formation_energy_meV": [169, 92, 0, 30, 32], "the_same_at_the_conduction_band_meV": [-281, -130, 0, -284, -592], "mean_distance_from_Te_to_its_4_nearest_Ga_Å": [2.683, 2.694, 2.705, 2.719, 2.733], "mean_distance_from_an_empty_site_of_P_to_its_neighbours_Å": [2.379, 2.391, 2.409, 2.445, 2.478]}, "charge_0": {"plane": ["(0 1 0)", "(0 1 0)", null, "(0 0 1)", "(0 0 1)"], "change_in_formation_energy_meV": [-488, -227, 0, -65, -140], "mean_distance_from_Te_to_its_3_nearest_Ga_Å": [2.649, 2.653, 2.656, 2.667, 2.677], "mean_distance_from_an_empty_site_of_P_to_its_neighbours_Å": [2.041, 2.05, 2.06, 2.084, 2.107]}, "(+2/0)_above_the_valence_band_eV": [0.5, 0.668, 0.828, 0.781, 0.742]}, "uniaxial_stress_along_[1 1 0]_unless_another_is_named": {"strain_%": [-1.0, 0.0, 1.0], "stress_GPa": [-1.5, 0.0, 1.44], "volume_change_per_unit_strain": 0.56, "band_gap_eV": [2.175, 2.271, 2.183], "rise_of_the_valence_top_beyond_its_mean_slope_meV": [60, 0, 34], "what_spin–orbit_coupling_would_add_to_that_rise_meV": [-17, 0, -6], "charge_+2": {"direction": ["[1 0 1]", null, "[1 0 -1]"], "change_in_formation_energy_meV": [78, 0, -2], "the_same_at_the_conduction_band_meV": [-113, 0, -178], "mean_distance_from_Te_to_its_4_nearest_Ga_Å": [2.699, 2.705, 2.709], "mean_distance_from_an_empty_site_of_P_to_its_neighbours_Å": [2.41, 2.409, 2.425]}, "charge_0": {"direction": ["[1 0 1]", null, "[1 1 0]"], "change_in_formation_energy_meV": [-124, 0, -53], "mean_distance_from_Te_to_its_3_nearest_Ga_Å": [2.652, 2.656, 2.658], "mean_distance_from_an_empty_site_of_P_to_its_neighbours_Å": [2.054, 2.06, 2.073]}, "(+2/0)_above_the_valence_band_eV": [0.727, 0.828, 0.803]}}, "run_times": ["r²SCAN relaxation and search for lower states of the perfect supercell, in the DFT code (256 atoms): 176 s on 32 vCPUs (AMD EPYC).", "r²SCAN relaxation, in the DFT code, 5 runs (255 atoms): 219 to 338 s each on 16 vCPUs (AMD EPYC 9755).", "HSE06 relaxation and search for lower states of the perfect supercell, in the DFT code (256 atoms): 56 s on one H200.", "HSE06 relaxation and search for lower states, in the DFT code, 2 runs (255 atoms): 69 to 74 s each on one H100.", "HSE06 relaxations and searches for lower states under strain of the perfect supercell, in the DFT code, 5 runs (256 atoms): 92 to 179 s each on one H200.", "HSE06 relaxations and searches for lower states under strain of the perfect supercell, in the DFT code (256 atoms): 179 s on one H100.", "HSE06 relaxations and searches for lower states under strain, in the DFT code, 2 runs (255 atoms): 471 to 508 s each on one H100.", "DD-r²SCAN relaxation and search for lower states of the perfect supercell, in the DFT code (256 atoms): 72 s on one H100.", "DD-r²SCAN relaxation and search for lower states, in the DFT code, 2 runs (255 atoms): 88 to 90 s each on one H100.", "r²SCAN relaxation and search for lower states, in the DFT code, 2 runs (255 atoms): 313 to 361 s each on 32 vCPUs (AMD EPYC 9755)."]}